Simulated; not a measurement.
{"formula": "Fr2HgSe2", "space_group": "Pbam", "property": "relaxed structure and formation energy", "method": {"name": "r²SCAN+rVV10", "program": "our DFT code", "known_error": "On compounds with a large volume per atom in our tests, it missed measured formation enthalpies by 0.06 eV per atom and volumes by 1.7% on average."}, "notes": ["A learned potential took the relaxation's first steps, and DFT finished it. No distortion of lower symmetry was looked for, except any that an order of spins or orbitals brings, so the crystal may be unstable against one.", "The values with spin–orbit coupling rest on a further run, with no atom moved. All the others leave it out. In our tests on six compounds, our DFT code and VASP differed by 0.01 eV per atom on average in the coupling's effect on the formation energy.", "The hull is built from a list of measured and predicted phases of these elements, in the same method. Most of those were relaxed by a learned potential and then loosely by DFT, which in a few left the potential's cell as it was.", "Our list of phases has no other structure of this formula, so none was compared.", "Nearly all the compounds of Fr from which the hull is built are copies of like elements' compounds, so a missing competing phase is likelier than usual.", "Francium has no stable isotope, so this crystal is radioactive.", "The gap in r²SCAN+rVV10 is typically 20 to 30% too narrow, by our tests."], "values": {"formation_energy_eV_per_atom": -0.992, "energy_above_hull_meV_per_atom": 0, "band_gap_eV": 2.07, "gap_is_direct": false, "least_direct_gap_eV": 2.12, "density_g_per_cm3": 6.38, "volume_Å3_per_atom": 41.91, "magnetic_order": "none", "formation_energy_with_spin_orbit_eV_per_atom": -1.004, "band_gap_with_spin_orbit_eV": 1.97, "least_direct_gap_with_spin_orbit_eV": 2.06, "dimensions_of_bonding": 3, "is_polar": false, "nearest_neighbours_Å": {"Hg–Se": 2.43, "Fr–Se": 3.75}, "neighbours": {"Fr": "6 Se (2 at 3.75, 2 at 3.77 and 2 at 3.78 Å) [distorted FrSe₆ trigonal prism]", "Hg": "2 Se at 2.43 Å (180° apart)", "Se": "1 Hg at 2.43 Å and 6 Fr (2 at 3.75, 2 at 3.77 and 2 at 3.78 Å)"}, "lowest_mixture_of_other_formulas": [{"formula": "Fr6HgSe4", "space_group": "P6_3mc", "share_of_atoms": 0.55, "formation_energy_eV_per_atom": -1.141, "structure_is_by_analogy": true}, {"formula": "Fr2Hg3Se4", "space_group": "Ibam", "share_of_atoms": 0.45, "formation_energy_eV_per_atom": -0.727, "structure_is_by_analogy": true}], "energy_above_that_mixture_meV_per_atom": -37}, "structure": {"cell": {"a": 8.363, "b": 10.455, "c": 4.794}, "sites": [["Fr", "4g", 0.1006, 0.3252, 0], ["Hg", "2b", 0, 0, 0.5], ["Se", "4h", 0.2293, 0.5846, 0.5]], "relaxed_in": "r²SCAN+rVV10", "before_relaxation": {"source": "a guess, made by putting other elements into another crystal's structure, with its cell estimated from like compounds, by learned potentials and a fit to DFT's volumes", "space_group": "Pbam", "cell": {"a": 8.445, "b": 10.632, "c": 4.843}, "sites": [["Fr", "4g", 0.1068, 0.3343, 0], ["Hg", "2b", 0, 0, 0.5], ["Se", "4h", 0.2324, 0.5943, 0.5]]}}, "notes_on_the_results": {"notes": ["The formation energy is relative to bcc Fr (a calculated form, as the solid has never been made), solid Hg and trigonal Se.", "The relaxed crystal is itself among the listed phases, one built by analogy with a form of Cs₂HgSe₂.", "No moments survive from a start with parallel spins.", "The band gap is indirect, from a point near k = (0.39, 0, 0) to Γ. At their nearest, the two edges' k-points lie 0.29 Å⁻¹ apart. The least direct gap lies at Γ. Here k is in the reciprocal axes of the conventional cell."]}, "run_times": {"relaxation_and_ground_state": ["The learned potential PET-MAD, first guess at the structure, which DFT may not use (10 atoms): 15 s on 4 vCPUs (AMD EPYC).", "Our DFT code, r²SCAN+rVV10 single point, 2 runs (10 atoms): 38 s (16 k-points) and 1.8 min (24 k-points, spin-polarised) on 4 vCPUs (Intel Xeon).", "Our DFT code, r²SCAN+rVV10 relaxation (10 atoms, 24 k-points, 8 steps): 4.8 min on 4 vCPUs (Intel Xeon).", "Our DFT code, r²SCAN+rVV10 relaxation (10 atoms, 96 k-points, 2 steps): 55 s on 16 vCPUs (Intel Xeon).", "Our DFT code, r²SCAN+rVV10 single point with band energies (10 atoms, 24 k-points, bands at 62 k-points): 24 s on 16 vCPUs (Intel Xeon).", "Our DFT code, r²SCAN+rVV10 single point with band energies, 2 runs (10 atoms, 24 k-points): 42 s (bands at 7 k-points) and 52 s (bands at 22 k-points) on 4 vCPUs (Intel Xeon).", "Our DFT code, r²SCAN+rVV10+SOC single point with band energies (10 atoms, 16 k-points, bands at 13 k-points): 2.5 min on 16 vCPUs (Intel Xeon).", "Together these used 98 vCPU-minutes."]}}